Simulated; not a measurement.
{"series": "Paramagnetic pairs with Al on a site of C in diamond, at the charge -1", "what_changes": "its partner (a small v is a vacancy)", "about": "These values are gathered from the members' own records, and the series may have further members that aren't given here. A pair of members is compared in the methods that have both. The methods disagree on it if two put it in opposite orders, each by more than any stated margin, and it's otherwise too close to tell if one is within that margin. Signs are counted likewise. A percentage is null where the mean size is within the margin. Agreement between methods doesn't show that they're right.", "quantities": [{"quantity": "the principal hyperfine coupling of ¹³C, for the shell and along the axis where it's largest in HSE06, in MHz", "methods_and_checks": ["These are calculated by DFT in VASP, in HSE06, a dielectric-dependent PBE0, r²SCAN and PBEsol, all at HSE06's static structure, with no spin–orbit coupling. Even in the hybrids, a small isotropic part can be off by tens of per cent or more for that reason, as each record's tests on radicals show. Each cell has one k-point. For the same spin density a coupling goes as 1/S. Against measured couplings, HSE06's median error in size was 7% for nuclei other than transition-metal guests' own, which passed our check, and 39% for those, which missed it: d³ and d⁵ ions were too small, and the d⁷ and d⁸ ions of Co, Ni and Cu too large."], "members": [{"member": "B_C, S = 1/2", "HSE06": 48.6, "DD-PBE0": 47.9, "r²SCAN": 52.3, "PBEsol": 45.7}, {"member": "N_C, S = 1/2", "HSE06": 319.0, "DD-PBE0": 302.0, "r²SCAN": 354.0, "PBEsol": 248.0}, {"member": "v_C, S = 1", "HSE06": 74.7, "DD-PBE0": 70.9, "r²SCAN": 72.8, "PBEsol": 60.4}], "agreement": {"margin": 1.0, "all methods": {"on_each_member's_sign": {"agree": 3, "disagree": 0}, "on_each_pair's_order": {"agree": 3, "disagree": 0}}, "DD-PBE0 against HSE06": {"on_each_member's_sign": {"agree": 3, "disagree": 0}, "on_each_pair's_order": {"agree": 3, "disagree": 0}, "mean_difference": -7.17, "mean_absolute_difference_as_percent_of_the_mean_size": 4.9, "mean_absolute_difference_in_changes_between_members_as_percent_of_their_mean_size": 6.0}, "r²SCAN against HSE06": {"on_each_member's_sign": {"agree": 3, "disagree": 0}, "on_each_pair's_order": {"agree": 3, "disagree": 0}, "mean_difference": 12.3, "mean_absolute_difference_as_percent_of_the_mean_size": 9.2, "mean_absolute_difference_in_changes_between_members_as_percent_of_their_mean_size": 13.6}, "PBEsol against HSE06": {"on_each_member's_sign": {"agree": 3, "disagree": 0}, "on_each_pair's_order": {"agree": 3, "disagree": 0}, "mean_difference": -29.4, "mean_absolute_difference_as_percent_of_the_mean_size": 19.9, "mean_absolute_difference_in_changes_between_members_as_percent_of_their_mean_size": 25.2}}}]}